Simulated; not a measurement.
{"material": "I4/mcm Ta₂Ni(211) on F-43m CdTe(110)", "family": "metals on semiconductors and insulators", "design": {"substrate": "CdTe", "film": "Ta2Ni", "fit": 1}, "method": "One abrupt interface between two stoichiometric slabs in vacuum, at 0 K, with the film strained to the substrate. Indices are on the axes of each space group's standard setting. Each crystal was relaxed beforehand in r²SCAN+rVV10 in VASP. The learned potential PET-MAD ranked its faces and endings, and with D3 chose the arrangement, and but for magnetic metals and some other magnets set the film's thinning and inner displacements and each slab's far face, which DFT holds as they are. r²SCAN+rVV10 in our DFT code (PAW, 480 eV, dipole correction) relaxed up to 6 Å on each side of the interface, and the same atoms of each slab alone, for up to three pairs of endings. The values are those of the pair with the highest work of separation less the cost of its two cuts, which is the potential's less what the bare slabs gain in DFT. Band edges are those of the unstrained bulk crystals in HSE06, plus any spin–orbit shift from r²SCAN in VASP, lined up by the atoms' potentials in each slab's middle, and followed to the interface along any field there.", "check_against_measurements": {"summary": "The barriers were compared with published measurements on 249 pairs, whatever face was measured and with a pair's two barriers related by its measured gap, and were 0.45 eV off for electrons and 0.53 for holes (root mean square), with the largest misses on wide gaps. Their differences between two substrates under one metal beat predicting none, though for electrons only narrowly without the gaps of over 5 eV, but those between two metals on one substrate didn't: they were 0.44 eV off against 0.38, though 70% of those measured at 0.2 eV or more had the right sign. The works were compared with those of 62 pairs, mostly from liquid drops on ceramics or glass and then raised by 28% (the median by which the solid metals' calculated surface energies exceed their liquids' measured surface tensions), and were 0.76 J/m² too high on average, most of all on nitrides, SiC and diamond, and their differences were worse than predicting none (1.04 against 0.54 J/m²). The dipole is unchecked. Where two metals' barriers were calculated to differ by 0.65 eV or more, the measured difference was typically a third of that, so a ranking of metals is the calculation's, and may not hold in real contacts. The 25 electron barriers that were calculated at 0.6 eV or less, with 1.5 eV or more for holes, were 0.5 eV too low on average. About a fifth of the library was added after this comparison: most of its magnets, ordered alloys and semimetals, every crystal of over 24 atoms, and those with Pr, Nd or a noble gas. Eleven electron barriers with those metals, seven of them Cr's, were then 0.77 eV off, or 0.43 without Cr on BN, which was 2.2 eV too low. Three more were stopped unfinished.", "properties": {"electron barrier": {"bar": "missed, with an error in a change of substrate of 0.63 eV, against a bar of 0.40 and 1.31 for predicting no change", "least_change_taken_as_resolved": "0.65 eV"}, "hole barrier": {"bar": "missed, with an error in a change of substrate of 0.80 eV, against a bar of 0.40 and 1.71 for predicting no change", "least_change_taken_as_resolved": "0.8 eV"}}, "failed": {"a barrier's change between two metals on one substrate": "an error of 0.44 eV, against a bar of 0.40 and 0.38 for predicting no change", "work of separation": "an error in a change of 1.04 J/m², against a bar of 0.45 and 0.54 for predicting no change"}}, "known_limit": "Against measurements of liquid metals on crystals with a gap, this method's works of separation did worse than predicting no change. They are those of ideal, clean faces, and can be many times the measured ones, above all on diamond, SiC and nitrides. Our DFT code often warns that a k-mesh, which is shifted off Γ, lacks the crystal's symmetry. For 107 bulk crystals with that warning, the HSE06 gaps were within 0.1 eV of VASP's. Its effect on the slabs is untested.", "warnings": ["Nothing tests how far the two crystals would react in time, or whether this interface could be grown. Other faces, endings or oxygen contents can give very different values."], "caution": "Some of these results are doubtful; see the notes after them.", "substrate": {"formula": "CdTe", "space_group": "F-43m", "lattice_lengths_A": [6.527, 6.527, 6.527], "face": "(110)", "cells_in_the_ending": 1, "outer_planes_before_relaxing": "CdTe, CdTe at 2.3 Å", "on_the_relaxed_bare_face": "each element's outermost atom lies at a depth of 0.0 Å for Te and 0.8 Å for Cd", "hse06_gap_eV": 1.29, "r2scan_rvv10_gap_without_spin_orbit_coupling_eV": 1.17, "spin_orbit_coupling_included": true, "bare_ionisation_energy_eV": 5.45, "bare_electron_affinity_eV": 4.16}, "film": {"formula": "Ta2Ni", "space_group": "I4/mcm", "lattice_lengths_A": [6.167, 6.167, 4.831], "face": "(211)", "cells_in_the_ending": 1, "outer_planes_before_relaxing": "TaNi, Ta₂ at 0.6 Å, TaNi at 1.1 Å, TaNi at 2.5 Å", "on_the_relaxed_bare_face": "each element's outermost atom lies at a depth of 0.0 Å for Ni and 0.4 Å for Ta", "note": "The lattice lengths are the unstrained crystal's, and the bare levels the strained film's.", "bare_work_function_eV": 4.56}, "fit": "3 cells of Ta₂Ni(211) on 4 of CdTe(110), with [01-1] along [1-1-2], in 120.5 Å² and 170 atoms; the film is strained by +3.1% and +1.6% in the plane and −1.7% along its normal", "values": {"electron_barrier_eV": 0.21, "hole_barrier_eV": 1.08, "work_of_separation_J_per_m2": 1.99, "shortest_distance_across_A": 2.51, "interface_dipole_eV": 0.19}, "standard_errors": {"electron_barrier_eV": 0.2, "hole_barrier_eV": 0.2, "interface_dipole_eV": 0.2}, "definitions": {"electron_barrier_eV": "The substrate's conduction edge less the Fermi level.", "hole_barrier_eV": "The Fermi level less the substrate's valence edge.", "work_of_separation_J_per_m2": "The energy to part the interface into two relaxed slabs, with the film still strained.", "shortest_distance_across_A": "The shortest distance between an atom of the substrate and one of the film.", "interface_dipole_eV": "How far joining raises the film's levels against the substrate's, from where a common vacuum level puts them.", "standard_errors": "Rough allowances for tied endings, a field in a slab, charge in r²SCAN's bands or a semimetal's gap on the k-mesh. They aren't statistical, and leave out the method's own error."}, "search": ["the learned potential PET-MAD, with D3's dispersion, relaxed 48 placings of 3 pairs of endings, and has a work of separation of 2.05 J/m² for this one", "CdTe ends, before relaxing and in one cell of its face, in CdTe, CdTe at 2.3 Å", "Ta₂Ni ends, before relaxing and in one cell of its face, in TaNi, Ta₂ at 0.6 Å, TaNi at 1.1 Å, TaNi at 2.5 Å"], "other_endings": ["in the same DFT with Ta₂Ni ending in Ta, Ta₂ at 0.4 Å, TaNi at 0.9 Å, TaNi at 2.3 Å, which ranks 0.11 J/m² behind: electron barrier 0.38 eV, hole barrier 0.91 eV, dipole −0.23 eV and work of separation 2.04 J/m², with a bare work function of 4.31 eV for Ta₂Ni and Ni–Cd nearest across (its joined cell's furthest atom, of Cd, moved 1.99 Å; less sure, for a rearranged joined cell and the start of a reaction or of mixing)", "in the same DFT with Ta₂Ni ending in Ni, TaNi at 1.3 Å, Ta₂ at 1.8 Å, TaNi at 2.3 Å, which ranks 0.32 J/m² behind: electron barrier 0.10 eV, hole barrier 1.19 eV, dipole +0.12 eV and work of separation 1.86 J/m², with a bare work function of 4.37 eV for Ta₂Ni and Ni–Te nearest across (its joined cell's furthest atom, of Cd, moved 1.79 Å; less sure, for charge in r²SCAN's own bands and a rearranged joined cell)"], "bonding": "shortest distance across 2.51 Å (Ni–Te, the film's atom first); contacts within 1.17 times their covalent radii and 0.7 Å of both atoms' shortest: Ni–Te 4.1 per nm² at 2.51–2.76 Å, Ni–Cd 4.1 per nm² at 2.58–2.97 Å, Ta–Te 8.3 per nm² at 2.78–2.99 Å, Ta–Cd 9.1 per nm² at 2.81–3.33 Å", "structure": {"cell_A": [[4.615, 6.527, 0.0], [-13.846, 6.527, 0.0], [0.0, 0.0, 48.0]], "symbols": "Cd Te Cd Te Cd Te Cd Te Cd Te Cd Te Cd Te Cd Te Cd Te Cd Te Cd Te Cd Te Cd Te Cd Te Cd Te Cd Te Cd Te Cd Te Cd Te Cd Te Cd Te Cd Te Cd Te Cd Te Cd Te Cd Te Cd Te Cd Te Cd Te Cd Te Cd Te Cd Te Cd Te Cd Te Cd Te Cd Te Cd Te Cd Te Cd Te Cd Te Ni Ta Ta Ta Ta Ni Ni Ta Ta Ta Ta Ni Ni Ta Ta Ta Ta Ni Ni Ta Ta Ta Ta Ni Ni Ta Ta Ta Ta Ni Ni Ta Ta Ta Ta Ni Ni Ta Ta Ta Ta Ni Ni Ta Ta Ta Ta Ni Ni Ta Ta Ta Ta Ni Ni Ta Ta Ta Ta Ni Ni Ta Ta Ta Ta Ni Ni Ta Ta Ta Ta Ni Ni Ta Ta Ta Ta Ni Ni Ta Ta Ta Ta Ni Ni Ta Ta Ta Ta Ni", "substrate_atoms": 80, "positions_from_the_learned_potential_A": [[-6.93, 10.26, 8.22], [-9.23, 11.57, 7.42], [-9.23, 6.46, 9.84], [-6.93, 8.11, 9.97], [-6.92, 9.79, 12.23], [-9.23, 11.42, 12.23], [-9.23, 13.05, 14.54], [-6.92, 8.16, 14.54], [-6.92, 9.79, 16.84], [-9.23, 11.42, 16.84], [-9.23, 6.53, 19.15], [-6.92, 8.16, 19.15], [-6.92, 9.79, 21.46], [-9.23, 11.42, 21.46], [-9.23, 6.53, 23.77], [-6.92, 8.16, 23.77], [-6.66, 9.87, 25.95], [-9.08, 11.34, 26.0], [-9.92, 6.41, 28.66], [-6.53, 8.67, 28.68], [-6.93, 3.73, 8.22], [-9.23, 5.04, 7.42], [-4.62, 6.46, 9.84], [-2.31, 8.11, 9.97], [-2.31, 9.79, 12.23], [-9.23, 4.9, 12.23], [-9.23, 6.53, 14.54], [-2.31, 8.16, 14.54], [-6.92, 3.26, 16.84], [-9.23, 4.9, 16.84], [-4.62, 6.53, 19.15], [-2.31, 8.16, 19.15], [-2.31, 9.79, 21.46], [-9.23, 4.9, 21.46], [-4.62, 6.53, 23.77], [-2.31, 8.16, 23.77], [-2.3, 9.52, 26.29], [-9.09, 5.07, 26.24], [-5.91, 4.33, 28.63], [-2.2, 6.66, 28.61], [2.3, 3.73, 8.22], [-0.0, 5.04, 7.42], [-9.23, 12.99, 9.84], [-11.54, 8.11, 9.97], [2.31, 3.26, 12.23], [-0.0, 4.9, 12.23], [0.0, 6.53, 14.54], [-11.54, 8.16, 14.54], [2.31, 3.26, 16.84], [0.0, 4.9, 16.84], [0.0, 0.0, 19.15], [-11.54, 8.16, 19.15], [-11.54, 9.79, 21.46], [-0.0, 4.9, 21.46], [0.0, 0.0, 23.77], [-11.54, 8.16, 23.77], [-11.41, 9.87, 25.88], [0.05, 4.81, 25.88], [-9.52, 11.91, 28.63], [1.48, 2.1, 28.3], [-2.31, 3.73, 8.22], [-4.62, 5.04, 7.42], [-0.0, 6.46, 9.84], [-2.31, 1.58, 9.97], [-2.31, 3.26, 12.23], [-4.62, 4.9, 12.23], [-4.62, 6.53, 14.54], [-2.31, 1.63, 14.54], [-2.31, 3.26, 16.84], [-4.62, 4.9, 16.84], [0.0, 6.53, 19.15], [-2.31, 1.63, 19.15], [-2.31, 3.26, 21.46], [-4.62, 4.9, 21.46], [0.0, 6.53, 23.77], [-2.31, 1.63, 23.77], [-2.39, 3.37, 25.93], [-4.68, 4.94, 26.12], [0.58, 5.49, 28.48], [-2.15, 2.24, 28.64], [1.61, 2.37, 40.58], [2.46, 6.85, 40.22], [-0.96, 6.11, 39.97], [-0.9, 3.11, 39.93], [-13.33, 6.78, 39.61], [1.18, 4.67, 39.62], [0.88, 6.75, 38.32], [1.65, 2.45, 38.12], [-1.55, 1.7, 37.75], [2.99, 5.27, 37.69], [-0.26, 4.55, 37.37], [-13.29, 6.73, 37.13], [0.19, 2.35, 35.97], [0.97, 6.71, 35.76], [2.34, 3.81, 35.45], [-2.31, 3.04, 35.34], [3.67, 6.7, 35.02], [-0.16, 4.5, 34.8], [-0.53, 6.65, 33.64], [0.26, 2.32, 33.36], [-2.97, 1.6, 33.09], [1.59, 5.16, 33.02], [-1.64, 4.45, 32.63], [3.8, 6.65, 32.47], [-1.11, 2.27, 31.16], [-0.47, 6.56, 31.12], [1.06, 3.71, 30.76], [-12.86, 7.16, 30.7], [2.29, 6.61, 30.54], [-1.62, 4.42, 30.01], [-7.62, 6.73, 40.58], [-6.78, 11.2, 40.22], [-10.19, 10.46, 39.97], [-10.13, 7.46, 39.93], [-8.71, 4.6, 39.61], [-8.05, 9.02, 39.62], [-8.35, 11.1, 38.32], [-7.58, 6.8, 38.12], [-10.78, 6.06, 37.75], [-6.24, 9.62, 37.69], [-9.49, 8.91, 37.37], [-8.67, 4.56, 37.13], [-9.04, 6.7, 35.97], [-8.27, 11.06, 35.76], [-6.89, 8.16, 35.45], [-11.54, 7.4, 35.34], [-5.56, 11.03, 35.04], [-9.39, 8.85, 34.83], [-9.76, 11.0, 33.69], [-8.96, 6.64, 33.43], [-12.18, 5.92, 33.11], [-7.63, 9.49, 33.04], [-10.86, 8.74, 32.69], [-5.45, 10.96, 32.48], [-10.41, 6.51, 31.21], [-9.7, 10.89, 31.25], [-8.36, 8.08, 30.84], [-8.26, 5.05, 30.81], [-7.0, 10.86, 30.55], [-10.7, 8.7, 30.12], [-3.01, 4.55, 40.58], [-2.16, 9.03, 40.22], [-5.57, 8.29, 39.97], [-5.52, 5.29, 39.93], [-4.1, 2.43, 39.61], [-3.44, 6.84, 39.62], [-3.74, 8.92, 38.32], [-2.97, 4.63, 38.12], [-6.16, 3.88, 37.75], [-1.63, 7.45, 37.69], [-4.87, 6.73, 37.37], [-4.06, 2.38, 37.13], [-4.42, 4.53, 35.97], [-3.65, 8.88, 35.76], [-2.28, 5.98, 35.45], [-6.93, 5.22, 35.34], [-0.94, 8.85, 35.03], [-4.77, 6.68, 34.82], [-5.14, 8.82, 33.66], [-4.35, 4.48, 33.43], [-7.59, 3.75, 33.12], [-3.03, 7.32, 33.01], [-6.25, 6.61, 32.69], [-0.87, 8.81, 32.48], [-5.81, 4.41, 31.22], [-5.01, 8.74, 31.17], [-3.76, 5.89, 30.83], [-3.75, 2.93, 30.79], [-2.36, 8.75, 30.5], [-6.25, 6.56, 30.12]], "relaxed_positions_A": [[-6.93, 10.26, 8.22], [-9.23, 11.57, 7.42], [-9.23, 6.46, 9.84], [-6.93, 8.11, 9.97], [-6.92, 9.79, 12.23], [-9.23, 11.42, 12.23], [-9.23, 13.05, 14.54], [-6.92, 8.16, 14.54], [-6.92, 9.79, 16.84], [-9.23, 11.42, 16.84], [-9.23, 6.53, 19.15], [-6.92, 8.16, 19.15], [-6.92, 9.79, 21.46], [-9.23, 11.42, 21.46], [-9.23, 6.53, 23.77], [-6.92, 8.16, 23.77], [-6.65, 9.85, 25.99], [-9.09, 11.33, 25.99], [-10.04, 6.41, 28.66], [-6.49, 8.66, 28.71], [-6.93, 3.73, 8.22], [-9.23, 5.04, 7.42], [-4.62, 6.46, 9.84], [-2.31, 8.11, 9.97], [-2.31, 9.79, 12.23], [-9.23, 4.9, 12.23], [-9.23, 6.53, 14.54], [-2.31, 8.16, 14.54], [-6.92, 3.26, 16.84], [-9.23, 4.9, 16.84], [-4.62, 6.53, 19.15], [-2.31, 8.16, 19.15], [-2.31, 9.79, 21.46], [-9.23, 4.9, 21.46], [-4.62, 6.53, 23.77], [-2.31, 8.16, 23.77], [-2.39, 9.48, 26.45], [-9.15, 5.12, 26.24], [-5.82, 4.33, 28.67], [-2.17, 6.6, 28.65], [2.3, 3.73, 8.22], [-0.0, 5.04, 7.42], [-9.23, 12.99, 9.84], [-11.54, 8.11, 9.97], [2.31, 3.26, 12.23], [0.0, 4.9, 12.23], [0.0, 6.53, 14.54], [-11.54, 8.16, 14.54], [2.31, 3.26, 16.84], [0.0, 4.9, 16.84], [0.0, 0.0, 19.15], [-11.54, 8.16, 19.15], [-11.54, 9.79, 21.46], [0.0, 4.9, 21.46], [0.0, 0.0, 23.77], [-11.54, 8.16, 23.77], [-11.42, 9.88, 25.88], [0.03, 4.78, 25.85], [-9.54, 11.89, 28.64], [1.48, 2.08, 28.3], [-2.31, 3.73, 8.22], [-4.62, 5.04, 7.42], [-0.0, 6.46, 9.84], [-2.31, 1.58, 9.97], [-2.31, 3.26, 12.23], [-4.62, 4.9, 12.23], [-4.62, 6.53, 14.54], [-2.31, 1.63, 14.54], [-2.31, 3.26, 16.84], [-4.62, 4.9, 16.84], [0.0, 6.53, 19.15], [-2.31, 1.63, 19.15], [-2.31, 3.26, 21.46], [-4.62, 4.9, 21.46], [0.0, 6.53, 23.77], [-2.31, 1.63, 23.77], [-2.42, 3.37, 25.98], [-4.72, 4.89, 26.07], [0.64, 5.52, 28.43], [-2.19, 2.11, 28.64], [1.61, 2.41, 40.6], [2.46, 6.89, 40.24], [-0.96, 6.14, 39.98], [-0.9, 3.14, 39.95], [-13.33, 6.81, 39.63], [1.18, 4.7, 39.64], [0.88, 6.78, 38.34], [1.65, 2.49, 38.14], [-1.54, 1.74, 37.77], [2.99, 5.31, 37.71], [-0.25, 4.59, 37.39], [-13.28, 6.77, 37.15], [0.19, 2.38, 35.98], [0.97, 6.74, 35.78], [2.34, 3.84, 35.46], [-2.31, 3.08, 35.36], [3.68, 6.7, 35.04], [-0.15, 4.53, 34.8], [-0.52, 6.66, 33.64], [0.28, 2.32, 33.38], [-2.94, 1.58, 33.11], [1.6, 5.17, 33.0], [-1.63, 4.44, 32.63], [3.84, 6.65, 32.48], [-1.11, 2.25, 31.18], [-0.46, 6.53, 31.1], [1.04, 3.75, 30.69], [-12.84, 7.16, 30.69], [2.29, 6.55, 30.59], [-1.57, 4.37, 30.04], [-7.62, 6.76, 40.6], [-6.77, 11.24, 40.24], [-10.19, 10.49, 39.98], [-10.13, 7.49, 39.95], [-8.71, 4.63, 39.63], [-8.05, 9.05, 39.64], [-8.35, 11.13, 38.34], [-7.58, 6.84, 38.14], [-10.77, 6.09, 37.77], [-6.24, 9.66, 37.71], [-9.48, 8.94, 37.39], [-8.67, 4.59, 37.15], [-9.04, 6.74, 35.98], [-8.26, 11.09, 35.78], [-6.89, 8.19, 35.46], [-11.54, 7.43, 35.36], [-5.54, 11.03, 35.04], [-9.37, 8.88, 34.82], [-9.75, 11.01, 33.69], [-8.95, 6.64, 33.43], [-12.16, 5.93, 33.12], [-7.6, 9.5, 33.01], [-10.87, 8.73, 32.71], [-5.41, 10.94, 32.46], [-10.4, 6.5, 31.24], [-9.68, 10.89, 31.26], [-8.36, 8.03, 30.82], [-8.24, 5.06, 30.77], [-7.03, 10.85, 30.57], [-10.69, 8.72, 30.17], [-3.0, 4.58, 40.6], [-2.16, 9.06, 40.24], [-5.57, 8.32, 39.98], [-5.51, 5.32, 39.95], [-4.1, 2.46, 39.63], [-3.43, 6.87, 39.64], [-3.73, 8.95, 38.34], [-2.96, 4.66, 38.14], [-6.16, 3.91, 37.77], [-1.63, 7.48, 37.71], [-4.87, 6.76, 37.39], [-4.05, 2.42, 37.15], [-4.42, 4.56, 35.98], [-3.65, 8.92, 35.78], [-2.28, 6.02, 35.46], [-6.92, 5.25, 35.36], [-0.93, 8.86, 35.04], [-4.75, 6.71, 34.83], [-5.13, 8.82, 33.66], [-4.34, 4.48, 33.44], [-7.57, 3.75, 33.13], [-3.0, 7.32, 32.99], [-6.24, 6.62, 32.71], [-0.83, 8.79, 32.48], [-5.82, 4.38, 31.26], [-5.0, 8.72, 31.16], [-3.8, 5.88, 30.82], [-3.72, 2.94, 30.81], [-2.37, 8.73, 30.49], [-6.25, 6.53, 30.13]], "largest_force_eV_per_A": 0.035}, "notes_on_the_results": {"warnings": ["The Fermi level has reached r²SCAN's own conduction band, whose carriers hold it back, so the barriers are less sure. The edges are read just behind the relaxed atoms.", "The joined cell has rearranged, moving an atom of Cd in CdTe by 2.5 Å, and another search could end elsewhere.", "The crystals have begun to react or mix, and the values include that. These atoms have lost at least half of their shortest bonds to their own crystal, and are bonded to the other: 1 Te of CdTe (from Cd to Ni), 1 Cd of CdTe (from Te to Ni) and 1 Cd of CdTe (from Te to Ta)."]}, "run_times": ["structure search with the learned potential PET-MAD and D3 (170 atoms): 454 s on 16 vCPUs (AMD EPYC).", "r²SCAN+rVV10 potentials and edges of a bulk crystal in our DFT code (2 atoms): 4 s on 16 vCPUs (AMD EPYC).", "HSE06 band edges of a bulk crystal in our DFT code (2 atoms): 9 s on 16 vCPUs (AMD EPYC).", "r²SCAN+rVV10 relaxation of a slab in our DFT code, 7 runs (80 to 170 atoms): 52 to 1,140 s each on 16 vCPUs (AMD EPYC, Intel Xeon).", "r²SCAN+rVV10 single point of a slab in our DFT code, 7 runs (80 to 170 atoms): 98 to 734 s each on 16 vCPUs (AMD EPYC, Intel Xeon)."]}